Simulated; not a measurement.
{"property": "structure and energy of a dislocation's core", "host": "AlP", "host_structure": "zinc-blende", "dislocation": "Frank partial of vacancy type", "burgers_vector": "1/3⟨111⟩, 3.16 Å long", "line": "⟨110⟩", "fault_plane": "{111}", "form": "a bonding that the learned potential proposed", "series": "The Frank partial of vacancy type by host and by form, and the dislocations of AlP.", "cell": "A periodic cell of 312 atoms, 7.7 Å long along the line, has two straight dislocations of opposite sign, joined by a ribbon of intrinsic stacking fault. Each lies 19 Å from the nearest other, and the cell was strained to cancel its mean stress, except along the line. The two cores are chemically unlike, and can carry opposite charges, which shifts each one's electrostatic potential.", "method": "Plane-wave PAW DFT, at 0 K, with no vibrations or spin–orbit coupling. Every run has a cutoff of 330 eV (the middle of its fade, and below the program's default for many elements) and Gaussian smearing of 0.01 eV. r²SCAN relaxed the structures, at its own lattice. The values in HSE06 and a dielectric-dependent r²SCAN hybrid (13.6% exact exchange, which is 1/ε∞ in r²SCAN) are single points on those. Each supercell's energy follows the DFT code's search for lower electronic states, magnetic ones included. Forces are under 0.005 eV/Å on a 1×1×2 k-mesh that is shifted by a quarter step. The final energies and bands are on Γ-centred meshes, of 1×1×6 in r²SCAN, and 1×1×4 in HSE06 and the dielectric-dependent r²SCAN hybrid.", "search": "Classical potentials, fitted to other crystals of this sort or to this one, relaxed 7346 starts from elasticity, some after heating. DFT relaxed 3 of their low or well-known forms. The learned potential PET-MAD then relaxed 480 random leaps from the lowest, and DFT relaxed 3 of its other forms. Any that then split widely, glided or reacted with its partner is left out, though it may be lower. Only neutral, stoichiometric cells of this period were tried.", "definition": "Energies are for each Å of one dislocation, as the mean of the two. The excess is over the same atoms in the perfect crystal, and depends on this cell. The core's energy is that less the array's anisotropic elastic energy and the fault's, such that a lone dipole of width d along x has 2 E_core + 2 K ln(d/b) + γd. So it depends on the choice of b as the core's radius. The excess volume is the cell's over the crystal's for the same atoms, at the crystal's length along the line. Forms are compared by the core's energy, with r²SCAN's elastic and fault energies in every method.", "known_errors": "This kind of calculation missed its check against measurements. Only 4 of 11 HSE06 level depths were within a factor of 1.5 (median error 61%), and those of partials in CdTe, ZnSe and GaN, which charge each other in these cells, were 680–850% too deep. r²SCAN matched 9 of 11 imaged forms, no better than guessing, missing AlN's edge and GaN's mixed core. Two spacings in CdTe were 1% and 11% too wide. Energies and bond lengths are unchecked. For the lowest forms of 12 partials and Lomer dislocations, a cell with 1.8 times the atoms changed the core's energy by 0.005 eV/Å (2%) on average, and the array's HSE06 gap by 0.05 eV (5%). Split and metallic cores can change several times as much. In 19 random cases, twice as many leaps from another seed found a lower form twice, by up to 0.015 eV/Å (4%), and once missed the first search's, by 0.07 eV/Å (12%). In 58 tests of r²SCAN, PBEsol and RPBE on small cells, these settings gave forces within 0.5% of those at 600 eV with the default cores.", "excess_energy_eV_per_ang": {"r²SCAN": 1.199, "HSE06": 1.181, "dielectric-dependent r²SCAN hybrid": 1.234}, "agreement": "They span 0.053 eV/Å, or 4% of their mean size.", "in_r²SCAN": {"core_energy_eV_per_ang": 0.966, "elastic_energy_eV_per_ang": 0.218, "prefactor_K_eV_per_ang": 0.36, "fault_energy_mJ_per_m2": 22, "excess_volume_ang3_per_ang": 0.5, "crystal": {"lattice_ang": {"a": 5.478}, "stiffness_GPa": {"C11": 137, "C12": 67, "C44": 67}}}, "forms": {"energy_over_r²SCAN's_lowest_form_eV_per_ang": {"a bonding that the learned potential proposed": {"r²SCAN": 0.0, "HSE06": 0.0, "dielectric-dependent r²SCAN hybrid": 0.0}, "a bonding that a classical potential proposed, split or spread over 7 Å": {"r²SCAN": 0.004, "HSE06": -0.007, "dielectric-dependent r²SCAN hybrid": -0.002}, "Al core: 5/7 ring, with every atom fourfold; P core: another bonding, which relaxed from the start '5/7 ring, with every atom fourfold' (rings as seen along the line)": {"r²SCAN": 0.062, "HSE06": 0.061, "dielectric-dependent r²SCAN hybrid": 0.063}}, "agreement": "Another form is lower, by over 0.005 eV/Å, in HSE06.", "caution": "Some of these results are doubtful; see the notes after them.", "notes_on_the_results": {"caution": ["The forms' two cores ended from 21 to 25 Å apart along x. The elastic term makes up for that only roughly: one 60° core of Si differed by 0.06 eV/Å (18%) between 17 and 21 Å."]}}, "Kohn_Sham_levels": {"about": "In eV above the perfect crystal's valence edge, as the potential at the atoms farthest from the cores places it, and at the mesh's k-points. Each lowest_empty_level includes any fall that r²SCAN finds on a mesh with 3×3 points across the line, which catches valleys away from Γ. They include the shifts from the array's strain and its fault. Where has_gap is false, bands overlap or are partly filled. bands has up to four filled and four empty ones that reach into the gap (in a magnetic cell each is one spin's), each as its lowest and highest level, its filling, and at its end nearest mid-gap its shares within 2.3 bonds of the Al core and the P core (where an even spread gives 0.11).", "r²SCAN": {"crystal's_gap": 1.92, "highest_filled_level": 1.16, "lowest_empty_level": 1.41, "has_gap": true}, "HSE06": {"crystal's_gap": 2.28, "highest_filled_level": 1.27, "lowest_empty_level": 1.75, "has_gap": true, "bands": [[0.11, 0.17, 1.0, 0.17, 0.42], [0.14, 0.19, 1.0, 0.15, 0.33], [0.28, 0.38, 1.0, 0.0, 0.86], [0.5, 1.27, 1.0, 0.92, 0.0], [1.76, 2.41, 0.0, 0.92, 0.0]]}, "dielectric-dependent r²SCAN hybrid": {"crystal's_gap": 2.58, "highest_filled_level": 1.23, "lowest_empty_level": 2.07, "has_gap": true, "sum_of_the_moments'_sizes_muB": 0.38}}, "structure_in_r²SCAN": {"about": "z is along the line, and y normal to {111}. The atoms nearest to a core are given as element, x, y and z in Å from its middle, and Löwdin charge in e (less the cell's mean). Atoms count as bonded within 1.2 times the crystal's bond, and like ones that share no unlike neighbour within 1.22 times their covalent radii's sum and 1.4 bonds (1.5 if both lack a neighbour). A core is named after the element of most of its oddly bonded atoms.", "cell_ang": [[21.19, -20.52, -1.9], [19.19, 20.52, 1.94], [0.0, 0.0, 7.75]], "Al core": {"period_ang": 3.87, "in_7.75_ang_of_line": {"rings_of_3_4_5_or_7_atoms": {"5": 4, "7": 6}, "atoms_without_their_four_usual_neighbours": {"Al bonded to 2 Al and 2 P": 4}}, "shortest_and_longest_bonds_ang": {"Al–P": [2.3, 2.54], "Al–Al": [2.59, 2.7]}, "least_and_greatest_bond_angle_deg": [82, 140], "least_and_greatest_Voronoi_volume_percent_over_the_crystal's": [-7.9, 11.5], "electron's_potential_energy_around_it_over_the_far_atoms'_eV": 0.01, "atoms": ["Al -0.70 -0.56 1.36 0.16", "Al -0.70 -0.57 5.24 0.16", "Al -1.49 1.05 3.38 0.13", "Al -1.50 1.05 7.25 0.14", "P 1.32 -1.31 0.31 -0.39", "P 1.32 -1.31 4.18 -0.39", "Al 2.31 -0.22 2.21 0.39", "Al 2.31 -0.22 6.08 0.39", "P 2.21 2.31 2.01 -0.39", "P 2.21 2.31 5.88 -0.39", "P -2.37 -2.19 1.78 -0.38", "P -2.36 -2.19 5.65 -0.38", "P -1.15 3.31 7.61 -0.37", "P -1.15 3.31 3.74 -0.37", "Al 1.20 3.41 0.04 0.40", "Al 1.20 3.41 3.91 0.40", "P -3.75 0.66 3.66 -0.38", "P -3.76 0.66 7.53 -0.38", "Al 1.14 -3.76 4.01 0.41", "Al 1.14 -3.76 0.14 0.41", "Al -3.58 -1.63 7.59 0.39", "Al -3.59 -1.63 3.72 0.39"]}, "P core": {"period_ang": 7.75, "in_7.75_ang_of_line": {"rings_of_3_4_5_or_7_atoms": {"4": 1, "5": 6, "7": 9}, "atoms_without_their_four_usual_neighbours": {"Al bonded to 5 P": 1, "P bonded to 2 Al and 1 P": 1, "P bonded to 2 Al and 2 P": 1, "P bonded to 3 Al and 1 P": 3}}, "shortest_and_longest_bonds_ang": {"Al–P": [2.27, 2.81], "P–P": [2.18, 2.26]}, "least_and_greatest_bond_angle_deg": [80, 164], "least_and_greatest_Voronoi_volume_percent_over_the_crystal's": [-13.7, 11.3], "electron's_potential_energy_around_it_over_the_far_atoms'_eV": 0.03, "atoms": ["P -0.54 0.92 4.02 -0.23", "P 0.07 -1.17 1.43 0.03", "Al 1.35 0.86 1.95 0.34", "Al 1.41 1.12 5.52 0.38", "Al -1.99 -0.43 0.46 0.43", "Al -1.81 -1.00 4.16 0.37", "P 0.18 -2.20 3.43 -0.22", "P 0.44 -2.26 7.32 -0.31", "P 2.47 0.51 7.57 -0.40", "P 2.74 0.41 3.76 -0.39", "P -1.78 2.18 0.12 -0.40", "Al 2.55 -1.85 3.76 0.39", "Al 2.68 -1.81 7.56 0.36", "P -1.73 2.75 4.00 -0.18", "P -2.99 -1.42 6.18 -0.38", "P 1.39 3.23 1.96 -0.38", "P -3.22 -1.43 2.25 -0.40", "P 1.42 3.41 5.80 -0.39", "Al 0.21 3.73 0.03 0.41", "Al 0.28 4.03 3.87 0.38", "Al -2.97 3.08 1.98 0.38", "Al -2.99 3.07 6.00 0.38", "P 3.62 -2.62 1.82 -0.39"]}}, "run_times": ["r²SCAN relaxations of a clean dipole's atoms and cell, in the DFT code, 4 runs (308 to 312 atoms): 414 to 756 s each on 16 vCPUs (AMD EPYC).", "r²SCAN band edges of a clean dipole, in the DFT code, 2 runs (312 atoms): 76 to 82 s each on 16 vCPUs (AMD EPYC).", "r²SCAN band edges of a clean dipole, in the DFT code (312 atoms): 27 s on one H200.", "r²SCAN single point of a clean dipole, with a search for lower electronic states, in the DFT code (312 atoms): 875 s on 16 vCPUs (AMD EPYC).", "HSE06 single point of a clean dipole, with a search for lower electronic states, in the DFT code (312 atoms): 55 s on one H200.", "dielectric-dependent r²SCAN hybrid single point of a clean dipole, with a search for lower electronic states, in the DFT code (312 atoms): 119 s on one H200.", "r²SCAN relaxations of the stacking fault alone, in the DFT code (12 atoms): 34 s on 8 vCPUs (AMD EPYC).", "a search for other forms of the cores, with the learned potential PET-MAD, 3 runs (308 to 312 atoms): 435 to 754 s each on 16 vCPUs (AMD EPYC, Intel Xeon).", "r²SCAN single point of the perfect supercell, with a search for lower electronic states, in the DFT code (336 atoms): 193 s on 16 vCPUs (AMD EPYC).", "HSE06 single point of the perfect supercell, with a search for lower electronic states, in the DFT code (336 atoms): 27 s on one H200.", "dielectric-dependent r²SCAN hybrid single point of the perfect supercell, with a search for lower electronic states, in the DFT code (336 atoms): 46 s on one H200."]}